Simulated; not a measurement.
{"formula": "Sc3CoIr2Sn3", "space_group": "P-62m", "property": "phonon-limited electrical resistivity", "method": {"name": "An attempt at harmonic phonons and their coupling to the electrons by linear response in r²SCAN, without spin–orbit coupling", "program": "dft", "known_error": "In our tests, several metals that have been made had an imaginary phonon in PBEsol, and of the 48 that didn't, three had one in r²SCAN."}, "notes": ["The run wasn't on the structure given, but on the one to which it relaxes again in r²SCAN without moments.", "The remaining notes are on the crystal's structure and ground state.", "r²SCAN can give a metal moments that are too large, or that the real one lacks, and can choose the wrong order."], "caution": "The crystal's structure or ground state is in some doubt; see the notes after the results.", "structure": {"cell": {"a": 7.546, "c": 3.295}, "sites": [["Sc", "3f", 0.3948, 0, 0], ["Co", "1a", 0, 0, 0], ["Ir", "2d", "1/3", "2/3", 0.5], ["Sn", "3g", 0.7307, 0, 0.5]], "relaxed_in": "r²SCAN", "starting_structure": "a guess, made by putting other elements into another crystal's structure, and relaxing or resizing it with learned potentials"}, "values": {"resistivity_300K_microohm_cm": null}, "ground_state": {"method": "r²SCAN", "program": "dft", "energy_above_hull_meV_per_atom": 0, "magnetic_order": "antiferromagnetic", "kind_of_order_is_decided_in_this_method": false}, "notes_on_the_results": {"notes": ["No value is given. The ground state has moments, which a run in PBEsol didn't keep, and this calculation is of the crystal without them.", "In r²SCAN it has an imaginary harmonic phonon, of 11.5i meV at q = (0.5, 0, 0.5) in the reciprocal axes of the cell that is given. The crystal may distort, or be held by its atoms' own motion, or the functional may be wrong. In that phonon, Co has 76% of the atoms' mean square displacement and Sn 22%. That displacement is 78% along c and 22% in the plane of a and b. Of the mean square motion between Co and its nearest neighbours (Sn), 15% is along the bonds and the rest across them.", "The remaining notes are on the crystal's structure and ground state.", "The magnetic order is undecided, since the lowest states are too close to rank with confidence."]}, "run_times": {"this_property": ["r²SCAN single point, 2 runs (9 atoms): 14 s (63 k-points) and 42 s (735 k-points) on 4 vCPUs (Intel Xeon).", "r²SCAN relaxation (9 atoms, 275 k-points, 6 steps): 42 s on 4 vCPUs (Intel Xeon).", "r²SCAN DFPT electron–phonon coupling with its ground state, Boltzmann resistivity and Eliashberg equations, stopped early after an imaginary phonon (9 atoms, 128 k-points, 16-point q-mesh): 2.5 min on 60 vCPUs (Intel Xeon).", "Together these used 2.6 vCPU-hours."]}}